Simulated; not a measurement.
{"formula": "ZnMnAl4Se8", "space_group": "C2", "property": "altermagnetism and spin splitting", "method": {"name": "r²SCAN", "program": "dft", "known_error": "Its classing of a given order agreed with a second analysis for all 137 antiferromagnets in our tests, so it is as sure as the calculated order and structure."}, "notes": ["These values belong to the calculated collinear order, which may well not be the real one, and another order would have others.", "In the calculated order, spins are opposed in half of the Mn–Mn pairs at 6.74 Å and in all at 7.97 Å. The real crystal's pattern can be another.", "The remaining notes are on the crystal's structure and ground state.", "r²SCAN can choose the wrong magnetic order, or give one to a crystal that really has none."], "caution": "The crystal's structure or ground state is in some doubt; see the notes after the results.", "values": {"is_altermagnet": false, "largest_spin_moment_within_a_sphere_μB": 4.3}, "structure": {"cell": {"a": 7.966, "b": 10.873, "c": 7.969, "beta": 89.98}, "sites": [["Zn", "2a", 0, 0, 0], ["Mn", "2b", 0, 0.5009, 0.5], ["Al", "2a", 0, 0.5012, 0], ["Al", "2b", 0, 0.9996, 0.5], ["Al", "4c", 0.2494, 0.7504, 0.247], ["Se", "4c", 0.0031, 0.1305, 0.2554], ["Se", "4c", 0.0057, 0.6341, 0.7608], ["Se", "4c", 0.2402, 0.8665, 0.5027], ["Se", "4c", 0.2437, 0.3704, 0.0057]], "relaxed_in": "r²SCAN", "starting_structure": "a guess, made by putting other elements into another crystal's structure, and relaxing or resizing it with learned potentials"}, "ground_state": {"method": "r²SCAN", "program": "dft", "energy_above_hull_meV_per_atom": 1, "magnetic_order": "antiferromagnetic"}, "notes_on_the_results": {"notes": ["It isn't an altermagnet, since a translation takes one spin's atoms to the other's, which makes the two spins' bands the same at every k-point. None of the orders that were searched is one.", "The remaining notes are on the crystal's structure and ground state.", "Without a U, the gap in r²SCAN of a compound with moments on an open d shell can be several times too narrow."]}}